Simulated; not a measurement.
{"material": "Fm-3m NdSe(100) on Pm-3m ScF₃(100)", "family": "metals on semiconductors and insulators", "design": {"substrate": "ScF3", "film": "NdSe", "fit": 1}, "method": "One abrupt interface between two stoichiometric slabs in vacuum, at 0 K, with the film strained to the substrate. Indices are on the axes of each space group's standard setting. Each crystal was relaxed beforehand in r²SCAN+rVV10 in VASP. The learned potential PET-MAD ranked its faces and endings, and with D3 chose the arrangement, and but for magnetic metals and some other magnets set the film's thinning and inner displacements and each slab's far face, which DFT holds as they are. r²SCAN+rVV10 in our DFT code (PAW, 480 eV, dipole correction) relaxed up to 6 Å on each side of the interface, and the same atoms of each slab alone, for up to three pairs of endings. The values are those of the pair with the highest work of separation less the cost of its two cuts, which is the potential's less what the bare slabs gain in DFT. Band edges are those of the unstrained bulk crystals in HSE06, plus any spin–orbit shift from r²SCAN in VASP, lined up by the atoms' potentials in each slab's middle, and followed to the interface along any field there.", "check_against_measurements": {"summary": "The barriers were compared with published measurements on 249 pairs, whatever face was measured and with a pair's two barriers related by its measured gap, and were 0.45 eV off for electrons and 0.53 for holes (root mean square), with the largest misses on wide gaps. Their differences between two substrates under one metal beat predicting none, though for electrons only narrowly without the gaps of over 5 eV, but those between two metals on one substrate didn't: they were 0.44 eV off against 0.38, though 70% of those measured at 0.2 eV or more had the right sign. The works were compared with those of 62 pairs, mostly from liquid drops on ceramics or glass and then raised by 28% (the median by which the solid metals' calculated surface energies exceed their liquids' measured surface tensions), and were 0.76 J/m² too high on average, most of all on nitrides, SiC and diamond, and their differences were worse than predicting none (1.04 against 0.54 J/m²). The dipole is unchecked. Where two metals' barriers were calculated to differ by 0.65 eV or more, the measured difference was typically a third of that, so a ranking of metals is the calculation's, and may not hold in real contacts. The 25 electron barriers that were calculated at 0.6 eV or less, with 1.5 eV or more for holes, were 0.5 eV too low on average. About a fifth of the library was added after this comparison: most of its magnets, ordered alloys and semimetals, every crystal of over 24 atoms, and those with Pr, Nd or a noble gas. Eleven electron barriers with those metals, seven of them Cr's, were then 0.77 eV off, or 0.43 without Cr on BN, which was 2.2 eV too low. Three more were stopped unfinished.", "properties": {"electron barrier": {"bar": "missed, with an error in a change of substrate of 0.63 eV, against a bar of 0.40 and 1.31 for predicting no change", "least_change_taken_as_resolved": "0.65 eV"}, "hole barrier": {"bar": "missed, with an error in a change of substrate of 0.80 eV, against a bar of 0.40 and 1.71 for predicting no change", "least_change_taken_as_resolved": "0.8 eV"}}, "failed": {"a barrier's change between two metals on one substrate": "an error of 0.44 eV, against a bar of 0.40 and 0.38 for predicting no change", "work of separation": "an error in a change of 1.04 J/m², against a bar of 0.45 and 0.54 for predicting no change"}}, "warnings": ["The 4f electrons of Nd are held in the core, as for a trivalent atom, by pslibrary's PAW files with an added f projector that was set by agreement with VASP.", "Nothing tests how far the two crystals would react in time, or whether this interface could be grown. Other faces, endings or oxygen contents can give very different values."], "caution": "Some of these results are doubtful; see the notes after them.", "substrate": {"formula": "ScF3", "space_group": "Pm-3m", "lattice_lengths_A": [4.032, 4.032, 4.032], "face": "(100)", "cells_in_the_ending": 2, "outer_planes_before_relaxing": "F, Sc₂F₄ at 2.0 Å", "on_the_relaxed_bare_face": "each element's outermost atom lies at a depth of 0.0 Å for F and 1.8 Å for Sc", "hse06_gap_eV": 8.79, "r2scan_rvv10_gap_without_spin_orbit_coupling_eV": 6.98, "spin_orbit_coupling_included": false, "bare_ionisation_energy_eV": 11.95, "bare_electron_affinity_eV": 3.16}, "film": {"formula": "NdSe", "space_group": "Fm-3m", "lattice_lengths_A": [5.956, 5.956, 5.956], "face": "(100)", "cells_in_the_ending": 1, "outer_planes_before_relaxing": "NdSe, NdSe at 3.0 Å", "on_the_relaxed_bare_face": "each element's outermost atom lies at a depth of 0.0 Å for Se and 0.5 Å for Nd", "note": "The lattice lengths are the unstrained crystal's, and the bare levels the strained film's.", "bare_work_function_eV": 2.91}, "fit": "2 cells of NdSe(100) on 2 of ScF₃(100), with [010] along [011], in 32.5 Å² and 56 atoms; the film is strained by −4.3% and −4.3% in the plane and +0.9% along its normal", "values": {"electron_barrier_eV": 0.78, "hole_barrier_eV": 8.02, "work_of_separation_J_per_m2": 0.51, "shortest_distance_across_A": 2.37, "interface_dipole_eV": -1.03}, "standard_errors": {"electron_barrier_eV": 0.2, "hole_barrier_eV": 0.2, "interface_dipole_eV": 0.2}, "definitions": {"electron_barrier_eV": "The substrate's conduction edge less the Fermi level.", "hole_barrier_eV": "The Fermi level less the substrate's valence edge.", "work_of_separation_J_per_m2": "The energy to part the interface into two relaxed slabs, with the film still strained.", "shortest_distance_across_A": "The shortest distance between an atom of the substrate and one of the film.", "interface_dipole_eV": "How far joining raises the film's levels against the substrate's, from where a common vacuum level puts them.", "standard_errors": "Rough allowances for tied endings, a field in a slab, charge in r²SCAN's bands or a semimetal's gap on the k-mesh. They aren't statistical, and leave out the method's own error."}, "search": ["the learned potential PET-MAD, with D3's dispersion, relaxed 32 placings, and has a work of separation of 0.88 J/m² for this one", "ScF₃(100) is made neutral by a partly filled outer plane, and ends, before relaxing and in 2 cells of its face, in F, Sc₂F₄ at 2.0 Å", "NdSe ends, before relaxing and in one cell of its face, in NdSe, NdSe at 3.0 Å", "the potential has no spin, and was given La in place of Nd"], "other_endings": [], "bonding": "shortest distance across 2.37 Å (Nd–F, the film's atom first); contacts within 1.17 times their covalent radii and 0.7 Å of both atoms' shortest: Nd–F 3.1 per nm² at 2.37 Å", "structure": {"cell_A": [[4.032, 4.032, 0.0], [-4.032, 4.032, 0.0], [0.0, 0.0, 46.08]], "symbols": "F Sc F F Sc F F F F Sc F F Sc F F F F Sc F F Sc F F F F Sc F F Sc F F F F Sc F F Sc F F F Nd Se Nd Se Nd Se Nd Se Nd Se Nd Se Nd Se Nd Se", "substrate_atoms": 40, "positions_from_the_learned_potential_A": [[0.01, 0.03, 6.9], [-0.0, 8.06, 8.73], [1.97, 4.04, 8.81], [-0.02, 6.0, 8.8], [-0.0, 4.03, 9.03], [-1.97, 4.02, 8.83], [0.01, 2.06, 8.83], [4.03, 4.03, 10.92], [0.0, 4.04, 10.95], [0.0, 0.0, 12.94], [2.02, 4.03, 12.94], [-0.0, 6.05, 12.94], [0.0, 4.03, 12.94], [-2.02, 4.03, 12.94], [0.0, 2.02, 12.94], [0.0, 0.0, 14.96], [0.0, 4.03, 14.96], [0.0, 0.0, 16.98], [2.02, 4.03, 16.98], [-0.0, 6.05, 16.98], [0.0, 4.03, 16.98], [-2.02, 4.03, 16.98], [0.0, 2.02, 16.98], [0.0, 0.0, 18.99], [0.0, 4.03, 18.99], [0.0, 0.0, 21.01], [2.02, 4.03, 21.01], [-0.0, 6.05, 21.01], [0.0, 4.03, 21.01], [-2.02, 4.03, 21.01], [0.0, 2.02, 21.01], [-0.01, 0.03, 23.06], [0.0, 4.02, 23.16], [-4.03, 4.03, 24.95], [2.06, 4.04, 25.27], [-0.02, 6.09, 25.22], [0.0, 4.03, 25.16], [-2.05, 4.01, 25.25], [0.02, 1.97, 25.3], [-0.02, 4.08, 27.14], [1.94, 2.13, 38.73], [-0.07, 4.14, 39.18], [-0.07, 4.14, 35.85], [1.94, 2.12, 35.8], [1.95, 2.13, 32.78], [-0.07, 4.14, 32.65], [-0.07, 4.14, 29.53], [1.94, 2.13, 29.52], [-2.09, 2.13, 38.73], [-0.07, 0.11, 39.18], [-0.07, 0.11, 35.85], [-2.09, 2.12, 35.8], [-2.09, 2.13, 32.78], [-0.07, 0.11, 32.86], [-0.08, 0.12, 29.97], [-2.09, 2.13, 29.52]], "relaxed_positions_A": [[0.01, 0.03, 6.9], [-0.0, 8.06, 8.73], [1.97, 4.04, 8.81], [-0.02, 6.0, 8.8], [-0.0, 4.03, 9.03], [-1.97, 4.02, 8.83], [0.01, 2.06, 8.83], [4.03, 4.03, 10.92], [0.0, 4.04, 10.95], [0.0, 0.0, 12.94], [2.02, 4.03, 12.94], [0.0, 6.05, 12.94], [0.0, 4.03, 12.94], [-2.02, 4.03, 12.94], [0.0, 2.02, 12.94], [0.0, 0.0, 14.96], [0.0, 4.03, 14.96], [0.0, 0.0, 16.98], [2.02, 4.03, 16.98], [0.0, 6.05, 16.98], [0.0, 4.03, 16.98], [-2.02, 4.03, 16.98], [0.0, 2.02, 16.98], [0.0, 0.0, 18.99], [0.0, 4.03, 18.99], [0.0, 0.0, 21.01], [2.02, 4.03, 21.01], [0.0, 6.05, 21.01], [0.0, 4.03, 21.01], [-2.02, 4.03, 21.01], [0.0, 2.02, 21.01], [-0.01, 0.02, 23.03], [0.0, 4.03, 23.05], [-4.04, 4.03, 24.99], [2.04, 4.04, 25.14], [-0.01, 6.08, 25.11], [-0.0, 4.04, 25.13], [-2.05, 4.02, 25.12], [0.01, 1.99, 25.15], [-0.03, 4.08, 27.05], [1.96, 2.11, 38.33], [-0.06, 4.13, 38.78], [-0.06, 4.12, 35.45], [1.96, 2.11, 35.4], [1.96, 2.11, 32.15], [-0.06, 4.13, 32.47], [-0.05, 4.12, 29.42], [1.96, 2.1, 29.08], [-2.07, 2.11, 38.33], [-0.06, 0.1, 38.78], [-0.06, 0.09, 35.45], [-2.07, 2.11, 35.4], [-2.07, 2.11, 32.15], [-0.06, 0.09, 32.48], [-0.06, 0.1, 29.54], [-2.08, 2.11, 29.07]], "largest_force_eV_per_A": 0.064}, "notes_on_the_results": {"known_limit": "Against measurements of liquid metals on crystals with a gap, this method's works of separation did worse than predicting no change. They are those of ideal, clean faces, and can be many times the measured ones, above all on diamond, SiC and nitrides. ", "warnings": ["ScF₃'s bare levels, and so the dipole, are those of its partly filled plane, and may be far from a real surface's. So may the line-up, where the crystals hardly bond.", "The Fermi level has reached r²SCAN's own conduction band, whose carriers hold it back, so the barriers are less sure. The edges are read just behind the relaxed atoms."]}, "run_times": ["structure search with the learned potential PET-MAD and D3 (56 atoms): 93 s on 16 vCPUs (AMD EPYC).", "r²SCAN+rVV10 potentials and edges of a bulk crystal in our DFT code (4 atoms): 6 s on 16 vCPUs (AMD EPYC).", "HSE06 band edges of a bulk crystal in our DFT code (4 atoms): 5 s on 16 vCPUs (AMD EPYC).", "r²SCAN+rVV10 relaxation of a slab in our DFT code, 3 runs (16 to 56 atoms): 34 to 504 s each on 16 vCPUs (AMD EPYC, Intel Xeon).", "r²SCAN+rVV10 single point of a slab in our DFT code, 3 runs (16 to 56 atoms): 17 to 303 s each on 16 vCPUs (Intel Xeon)."]}